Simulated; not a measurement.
{"title": "Electromigration through the bulk of Al3V: activation energies and diffusion coefficients", "crystal": {"formula": "Al3V", "structure": "D022", "space group": "I4/mmm (139)", "r²SCAN conventional cell's edges in Å, and its angles": [3.745, 3.745, 8.241, 90.0, 90.0, 90.0]}, "method": "Plane-wave PAW DFT in our DFT code, in a periodic cell of 108 sites, at the perfect crystal's lattice at 0 K, with no spin–orbit coupling or zero-point energy. The learned potential PET-MAD proposed the starting structures, and gives none of the values. Structures and vibrations are r²SCAN's, without spin, with 0.25 eV of Gaussian smearing and k-points about 0.25 Å⁻¹ apart. Energies are single points on an interpolated mesh that is three times as fine, extrapolated from 0.15 eV of smearing to none, each with a search for lower electronic and magnetic states at 0.40 Å⁻¹. PBEsol and RPBE take those structures, scaled to their own volumes of the crystal. The smooth cutoff's middle is 390 eV in r²SCAN and 360 eV in the others. Each energy is corrected to zero pressure, by r²SCAN's stress and bulk modulus. Saddles are from climbing-image elastic bands, and each carrier counts only the lowest routes that were found.", "lab_check": "This method missed its lab check. The main method differed from the measured values of 12 energies of vacancies' formation and migration by 12% on average; 5 elements' activation energies of self-diffusion by 3% on average; 5 elements' diffusion coefficients at high temperatures by a factor of 6.9 on average (all too low); 7 tracers' activation energies in compounds by 27% on average (5 too high); and 4 tracers' diffusion coefficients in compounds by a factor of 110 on average (all too low). Those are in Al, Co, Cu, Mo, MoSi2, Ni2Si, Ni3Al, NiAl, TiAl and W, and we found no firm value for Ru, Rh or Ir. Only the compounds' tracers were outside our limits. Compounds were taken as exactly stoichiometric, though a slight excess of one element can move their energies by more than these misses.", "our_tests": "In r²SCAN, in five or six crystals of high symmetry, cells of over twice the size moved 24 single defects' formation energies by 2% on average (0.13 eV at most), and 10 vacancies' barriers by 2% (0.08 eV). One of those cells' 9 searches for an interstitial missed its lowest form, by 0.2 eV. Denser k-points moved such energies by under 1% on average, and prefactors by up to threefold. A second search, on another potential, repeated 20 of 20 defects' barriers, and VASP's single points differed on 13 by under 1% on average (0.04 eV at most). A search can still miss a lower form or route. ", "about": "A current moves atoms by biasing their diffusion, and this gives that diffusion through the bulk, from the listed carriers alone. Their walks' count of parallel paths can be threefold off. A narrow line's surfaces and boundaries are usually faster. An activation energy is the slope of an Arrhenius plot at 300 °C, and includes the carrier's formation. An element's D is its drift speed under a unit force on its atoms, times kT. It counts only net transport. Cycles that swap like atoms add nothing to it, so a tracer can diffuse many times faster, with a lower activation energy. The faster element's drift first changes the composition, while a void needs whole formula units to leave, whose D is that with the composition kept. The divacancy has one vacancy of each element, and an antisite's vacancy is on the sites that the antisite has joined. Defects are dilute and in equilibrium, which a real film may be far from at 400 °C or less. All methods take their entropies from r²SCAN's classical harmonic vibrations, with any under 1.0 THz raised to that, and with an even thermal expansion to first order. Electrons' and spins' entropies are left out. A compound's formation energies are effective ones: the slope of the Arrhenius plot of a defect's number at 300 °C, at a fixed composition, which is about zero for the defect that holds an excess. An excess of either element is held in solution, though a real crystal may shed it as another phase. The temperatures stand for a working chip, an accelerated test and the hottest step in making its wiring, at zero pressure. The current's force isn't calculated here.", "by composition": {"stoichiometric": {"in the basal plane": {"each carrier's activation energy at its limiting saddle, eV": {"Al vacancy": {"r²SCAN": 2.75, "PBEsol": 2.49, "RPBE": 2.32}, "V vacancy": {"r²SCAN": 5.14, "PBEsol": 4.97, "RPBE": 4.63}, "Al antisite with a vacancy": {"r²SCAN": 7.44, "PBEsol": 6.72, "RPBE": 6.44}, "V antisite with a vacancy": {"r²SCAN": 4.21, "PBEsol": 3.88, "RPBE": 3.61}, "divacancy": {"r²SCAN": 5.0, "PBEsol": 4.97, "RPBE": 4.5}, "Al interstitial": {"r²SCAN": 6.02, "PBEsol": 5.74, "RPBE": 5.46}, "V interstitial": {"r²SCAN": 6.45, "PBEsol": 5.82, "RPBE": 5.65}}, "Al": {"set mainly, in r²SCAN at 300 °C, by the": "Al vacancy", "activation energy, eV": {"r²SCAN": 2.75, "PBEsol": 2.49, "RPBE": 2.32, "spread": "0.44 eV, or 17% of their mean size"}, "r²SCAN prefactor, cm²/s": 0.06, "r²SCAN activation volume, in atoms' volumes": 0.99, "log10 of D, in cm²/s": {"100 °C": {"r²SCAN": -38.5, "PBEsol": -34.8, "RPBE": -32.5, "spread": 6.0}, "300 °C": {"r²SCAN": -25.5, "PBEsol": -23.1, "RPBE": -21.6, "spread": 3.9}, "400 °C": {"r²SCAN": -21.9, "PBEsol": -19.9, "RPBE": -18.6, "spread": 3.3}}}, "V": {"set mainly, in r²SCAN at 300 °C, by the": "V antisite with a vacancy", "activation energy, eV": {"r²SCAN": 4.21, "PBEsol": 3.87, "RPBE": 3.61, "spread": "0.60 eV, or 15% of their mean size"}, "r²SCAN prefactor, cm²/s": 0.7, "r²SCAN activation volume, in atoms' volumes": 1.61, "log10 of D, in cm²/s": {"100 °C": {"r²SCAN": -57.0, "PBEsol": -52.5, "RPBE": -48.9, "spread": 8.1}, "300 °C": {"r²SCAN": -37.2, "PBEsol": -34.3, "RPBE": -31.9, "spread": 5.3}, "400 °C": {"r²SCAN": -31.7, "PBEsol": -29.2, "RPBE": -27.2, "spread": 4.5}}}, "whole formula units": {"set mainly, in r²SCAN at 300 °C, by the": "V antisite with a vacancy", "activation energy, eV": {"r²SCAN": 4.21, "PBEsol": 3.87, "RPBE": 3.61, "spread": "0.60 eV, or 15% of their mean size"}, "r²SCAN prefactor, cm²/s": 3.0, "r²SCAN activation volume, in atoms' volumes": 1.61, "log10 of D, in cm²/s": {"100 °C": {"r²SCAN": -56.4, "PBEsol": -51.9, "RPBE": -48.3, "spread": 8.1}, "300 °C": {"r²SCAN": -36.6, "PBEsol": -33.7, "RPBE": -31.3, "spread": 5.3}, "400 °C": {"r²SCAN": -31.1, "PBEsol": -28.6, "RPBE": -26.6, "spread": 4.5}}}}, "along c": {"each carrier's activation energy at its limiting saddle, eV": {"Al vacancy": {"r²SCAN": 3.22, "PBEsol": 2.93, "RPBE": 2.71}, "V vacancy": "no route found", "Al antisite with a vacancy": {"r²SCAN": 8.02, "PBEsol": 7.63, "RPBE": 7.18}, "V antisite with a vacancy": {"r²SCAN": 4.44, "PBEsol": 4.09, "RPBE": 3.78}, "divacancy": {"r²SCAN": 5.79, "PBEsol": 5.64, "RPBE": 5.2}, "Al interstitial": {"r²SCAN": 6.39, "PBEsol": 5.98, "RPBE": 5.75}, "V interstitial": {"r²SCAN": 7.32, "PBEsol": 6.86, "RPBE": 6.58}}, "Al": {"set mainly, in r²SCAN at 300 °C, by the": "Al vacancy", "activation energy, eV": {"r²SCAN": 3.22, "PBEsol": 2.93, "RPBE": 2.71, "spread": "0.51 eV, or 17% of their mean size"}, "r²SCAN prefactor, cm²/s": 0.2, "r²SCAN activation volume, in atoms' volumes": 1.15, "log10 of D, in cm²/s": {"100 °C": {"r²SCAN": -44.1, "PBEsol": -40.2, "RPBE": -37.2, "spread": 6.9}, "300 °C": {"r²SCAN": -28.9, "PBEsol": -26.4, "RPBE": -24.5, "spread": 4.4}, "400 °C": {"r²SCAN": -24.7, "PBEsol": -22.6, "RPBE": -20.9, "spread": 3.8}}}, "V": {"set mainly, in r²SCAN at 300 °C, by the": "V antisite with a vacancy", "activation energy, eV": {"r²SCAN": 4.44, "PBEsol": 4.08, "RPBE": 3.77, "spread": "0.67 eV, or 16% of their mean size"}, "r²SCAN prefactor, cm²/s": 3.0, "r²SCAN activation volume, in atoms' volumes": 1.75, "log10 of D, in cm²/s": {"100 °C": {"r²SCAN": -59.4, "PBEsol": -54.6, "RPBE": -50.5, "spread": 8.9}, "300 °C": {"r²SCAN": -38.5, "PBEsol": -35.4, "RPBE": -32.7, "spread": 5.8}, "400 °C": {"r²SCAN": -32.7, "PBEsol": -30.1, "RPBE": -27.8, "spread": 4.9}}}, "whole formula units": {"set mainly, in r²SCAN at 300 °C, by the": "V antisite with a vacancy", "activation energy, eV": {"r²SCAN": 4.44, "PBEsol": 4.08, "RPBE": 3.77, "spread": "0.67 eV, or 16% of their mean size"}, "r²SCAN prefactor, cm²/s": 10.0, "r²SCAN activation volume, in atoms' volumes": 1.75, "log10 of D, in cm²/s": {"100 °C": {"r²SCAN": -58.8, "PBEsol": -54.0, "RPBE": -49.9, "spread": 8.9}, "300 °C": {"r²SCAN": -37.9, "PBEsol": -34.8, "RPBE": -32.1, "spread": 5.8}, "400 °C": {"r²SCAN": -32.1, "PBEsol": -29.4, "RPBE": -27.2, "spread": 4.9}}}}}, "0.2 at.% more Al": {"in the basal plane": {"each carrier's activation energy at its limiting saddle, eV": {"Al vacancy": {"r²SCAN": 3.21, "PBEsol": 2.91, "RPBE": 2.71}, "V vacancy": {"r²SCAN": 3.77, "PBEsol": 3.7, "RPBE": 3.46}, "Al antisite with a vacancy": {"r²SCAN": 4.25, "PBEsol": 3.76, "RPBE": 3.7}, "V antisite with a vacancy": {"r²SCAN": 6.49, "PBEsol": 5.99, "RPBE": 5.56}, "divacancy": {"r²SCAN": 4.09, "PBEsol": 4.12, "RPBE": 3.72}, "Al interstitial": {"r²SCAN": 5.57, "PBEsol": 5.31, "RPBE": 5.06}, "V interstitial": {"r²SCAN": 7.82, "PBEsol": 7.09, "RPBE": 6.83}}, "Al": {"set mainly, in r²SCAN at 300 °C, by the": "Al vacancy", "activation energy, eV": {"r²SCAN": 3.21, "PBEsol": 2.91, "RPBE": 2.71, "spread": "0.50 eV, or 17% of their mean size"}, "r²SCAN prefactor, cm²/s": 0.6, "r²SCAN activation volume, in atoms' volumes": 1.18, "log10 of D, in cm²/s": {"100 °C": {"r²SCAN": -43.6, "PBEsol": -39.5, "RPBE": -36.8, "spread": 6.8}, "300 °C": {"r²SCAN": -28.4, "PBEsol": -25.8, "RPBE": -24.0, "spread": 4.4}, "400 °C": {"r²SCAN": -24.2, "PBEsol": -22.0, "RPBE": -20.5, "spread": 3.7}}}, "V": {"set mainly, in r²SCAN at 300 °C, by the": "V vacancy", "activation energy, eV": {"r²SCAN": 3.77, "PBEsol": 3.7, "RPBE": 3.47, "spread": "0.30 eV, or 8% of their mean size"}, "r²SCAN prefactor, cm²/s": 0.02, "r²SCAN activation volume, in atoms' volumes": 0.47, "log10 of D, in cm²/s": {"100 °C": {"r²SCAN": -52.7, "PBEsol": -51.8, "RPBE": -48.4, "spread": 4.3}, "300 °C": {"r²SCAN": -34.9, "PBEsol": -34.3, "RPBE": -32.1, "spread": 2.8}, "400 °C": {"r²SCAN": -30.0, "PBEsol": -29.5, "RPBE": -27.6, "spread": 2.4}}}, "whole formula units": {"set mainly, in r²SCAN at 300 °C, by the": "V vacancy", "activation energy, eV": {"r²SCAN": 3.77, "PBEsol": 3.7, "RPBE": 3.47, "spread": "0.30 eV, or 8% of their mean size"}, "r²SCAN prefactor, cm²/s": 0.07, "r²SCAN activation volume, in atoms' volumes": 0.47, "log10 of D, in cm²/s": {"100 °C": {"r²SCAN": -52.1, "PBEsol": -51.2, "RPBE": -47.8, "spread": 4.3}, "300 °C": {"r²SCAN": -34.3, "PBEsol": -33.7, "RPBE": -31.5, "spread": 2.8}, "400 °C": {"r²SCAN": -29.4, "PBEsol": -28.9, "RPBE": -27.0, "spread": 2.4}}}}, "along c": {"each carrier's activation energy at its limiting saddle, eV": {"Al vacancy": {"r²SCAN": 3.67, "PBEsol": 3.35, "RPBE": 3.1}, "V vacancy": "no route found", "Al antisite with a vacancy": {"r²SCAN": 4.83, "PBEsol": 4.67, "RPBE": 4.44}, "V antisite with a vacancy": {"r²SCAN": 6.72, "PBEsol": 6.2, "RPBE": 5.74}, "divacancy": {"r²SCAN": 4.88, "PBEsol": 4.79, "RPBE": 4.42}, "Al interstitial": {"r²SCAN": 5.93, "PBEsol": 5.56, "RPBE": 5.36}, "V interstitial": {"r²SCAN": 8.69, "PBEsol": 8.13, "RPBE": 7.76}}, "Al": {"set mainly, in r²SCAN at 300 °C, by the": "Al vacancy", "activation energy, eV": {"r²SCAN": 3.67, "PBEsol": 3.35, "RPBE": 3.1, "spread": "0.57 eV, or 17% of their mean size"}, "r²SCAN prefactor, cm²/s": 3.0, "r²SCAN activation volume, in atoms' volumes": 1.33, "log10 of D, in cm²/s": {"100 °C": {"r²SCAN": -49.2, "PBEsol": -44.9, "RPBE": -41.5, "spread": 7.7}, "300 °C": {"r²SCAN": -31.9, "PBEsol": -29.1, "RPBE": -26.9, "spread": 5.0}, "400 °C": {"r²SCAN": -27.1, "PBEsol": -24.7, "RPBE": -22.8, "spread": 4.3}}}, "V": {"set mainly, in r²SCAN at 300 °C, by the": "divacancy", "activation energy, eV": {"r²SCAN": 4.86, "PBEsol": 4.78, "RPBE": 4.42, "spread": "0.44 eV, or 9% of their mean size"}, "r²SCAN prefactor, cm²/s": 1.0, "r²SCAN activation volume, in atoms' volumes": 1.4, "log10 of D, in cm²/s": {"100 °C": {"r²SCAN": -65.5, "PBEsol": -64.2, "RPBE": -59.3, "spread": 6.2}, "300 °C": {"r²SCAN": -42.5, "PBEsol": -41.7, "RPBE": -38.4, "spread": 4.1}, "400 °C": {"r²SCAN": -36.2, "PBEsol": -35.4, "RPBE": -32.7, "spread": 3.5}}}, "whole formula units": {"set mainly, in r²SCAN at 300 °C, by the": "divacancy", "activation energy, eV": {"r²SCAN": 4.86, "PBEsol": 4.78, "RPBE": 4.42, "spread": "0.44 eV, or 9% of their mean size"}, "r²SCAN prefactor, cm²/s": 6.0, "r²SCAN activation volume, in atoms' volumes": 1.4, "log10 of D, in cm²/s": {"100 °C": {"r²SCAN": -64.9, "PBEsol": -63.6, "RPBE": -58.7, "spread": 6.2}, "300 °C": {"r²SCAN": -41.9, "PBEsol": -41.1, "RPBE": -37.8, "spread": 4.1}, "400 °C": {"r²SCAN": -35.6, "PBEsol": -34.8, "RPBE": -32.1, "spread": 3.5}}}}}, "0.2 at.% more V": {"in the basal plane": {"each carrier's activation energy at its limiting saddle, eV": {"Al vacancy": {"r²SCAN": 2.41, "PBEsol": 2.17, "RPBE": 2.02}, "V vacancy": {"r²SCAN": 6.16, "PBEsol": 5.92, "RPBE": 5.51}, "Al antisite with a vacancy": {"r²SCAN": 9.83, "PBEsol": 8.94, "RPBE": 8.49}, "V antisite with a vacancy": {"r²SCAN": 2.5, "PBEsol": 2.29, "RPBE": 2.14}, "divacancy": {"r²SCAN": 5.69, "PBEsol": 5.6, "RPBE": 5.09}, "Al interstitial": {"r²SCAN": 6.37, "PBEsol": 6.05, "RPBE": 5.75}, "V interstitial": {"r²SCAN": 5.43, "PBEsol": 4.87, "RPBE": 4.77}}, "Al": {"set mainly, in r²SCAN at 300 °C, by the": "Al vacancy", "activation energy, eV": {"r²SCAN": 2.41, "PBEsol": 2.17, "RPBE": 2.02, "spread": "0.39 eV, or 18% of their mean size"}, "r²SCAN prefactor, cm²/s": 0.009, "r²SCAN activation volume, in atoms' volumes": 0.85, "log10 of D, in cm²/s": {"100 °C": {"r²SCAN": -34.6, "PBEsol": -31.4, "RPBE": -29.4, "spread": 5.2}, "300 °C": {"r²SCAN": -23.2, "PBEsol": -21.1, "RPBE": -19.8, "spread": 3.4}, "400 °C": {"r²SCAN": -20.1, "PBEsol": -18.3, "RPBE": -17.2, "spread": 2.9}}}, "V": {"set mainly, in r²SCAN at 300 °C, by the": "V antisite with a vacancy", "activation energy, eV": {"r²SCAN": 2.5, "PBEsol": 2.29, "RPBE": 2.14, "spread": "0.36 eV, or 16% of their mean size"}, "r²SCAN prefactor, cm²/s": 9e-05, "r²SCAN activation volume, in atoms' volumes": 0.9, "log10 of D, in cm²/s": {"100 °C": {"r²SCAN": -37.9, "PBEsol": -35.1, "RPBE": -33.0, "spread": 4.9}, "300 °C": {"r²SCAN": -26.1, "PBEsol": -24.3, "RPBE": -22.9, "spread": 3.2}, "400 °C": {"r²SCAN": -22.8, "PBEsol": -21.3, "RPBE": -20.1, "spread": 2.7}}}, "whole formula units": {"set mainly, in r²SCAN at 300 °C, by the": "V antisite with a vacancy", "activation energy, eV": {"r²SCAN": 2.5, "PBEsol": 2.29, "RPBE": 2.14, "spread": "0.36 eV, or 16% of their mean size"}, "r²SCAN prefactor, cm²/s": 0.0003, "r²SCAN activation volume, in atoms' volumes": 0.9, "log10 of D, in cm²/s": {"100 °C": {"r²SCAN": -37.3, "PBEsol": -34.5, "RPBE": -32.4, "spread": 4.9}, "300 °C": {"r²SCAN": -25.5, "PBEsol": -23.7, "RPBE": -22.3, "spread": 3.2}, "400 °C": {"r²SCAN": -22.2, "PBEsol": -20.7, "RPBE": -19.5, "spread": 2.7}}}}, "along c": {"each carrier's activation energy at its limiting saddle, eV": {"Al vacancy": {"r²SCAN": 2.88, "PBEsol": 2.61, "RPBE": 2.42}, "V vacancy": "no route found", "Al antisite with a vacancy": {"r²SCAN": 10.41, "PBEsol": 9.84, "RPBE": 9.23}, "V antisite with a vacancy": {"r²SCAN": 2.74, "PBEsol": 2.5, "RPBE": 2.31}, "divacancy": {"r²SCAN": 6.47, "PBEsol": 6.27, "RPBE": 5.79}, "Al interstitial": {"r²SCAN": 6.73, "PBEsol": 6.3, "RPBE": 6.05}, "V interstitial": {"r²SCAN": 6.3, "PBEsol": 5.91, "RPBE": 5.7}}, "Al": {"set mainly, in r²SCAN at 300 °C, by the": "Al vacancy", "activation energy, eV": {"r²SCAN": 2.84, "PBEsol": 2.6, "RPBE": 2.4, "spread": "0.44 eV, or 17% of their mean size"}, "r²SCAN prefactor, cm²/s": 0.03, "r²SCAN activation volume, in atoms' volumes": 1.01, "log10 of D, in cm²/s": {"100 °C": {"r²SCAN": -39.9, "PBEsol": -36.6, "RPBE": -33.9, "spread": 6.0}, "300 °C": {"r²SCAN": -26.6, "PBEsol": -24.3, "RPBE": -22.6, "spread": 4.0}, "400 °C": {"r²SCAN": -22.9, "PBEsol": -21.0, "RPBE": -19.5, "spread": 3.4}}}, "V": {"set mainly, in r²SCAN at 300 °C, by the": "V antisite with a vacancy", "activation energy, eV": {"r²SCAN": 2.73, "PBEsol": 2.5, "RPBE": 2.3, "spread": "0.43 eV, or 17% of their mean size"}, "r²SCAN prefactor, cm²/s": 0.0004, "r²SCAN activation volume, in atoms' volumes": 1.04, "log10 of D, in cm²/s": {"100 °C": {"r²SCAN": -40.3, "PBEsol": -37.2, "RPBE": -34.6, "spread": 5.7}, "300 °C": {"r²SCAN": -27.4, "PBEsol": -25.4, "RPBE": -23.7, "spread": 3.7}, "400 °C": {"r²SCAN": -23.8, "PBEsol": -22.1, "RPBE": -20.7, "spread": 3.1}}}, "whole formula units": {"set mainly, in r²SCAN at 300 °C, by the": "Al vacancy", "shares in that control, as d ln D / d ln(the carrier's rate)": {"Al vacancy": 0.63, "V antisite with a vacancy": 0.37}, "activation energy, eV": {"r²SCAN": 2.82, "PBEsol": 2.55, "RPBE": 2.35, "spread": "0.47 eV, or 18% of their mean size"}, "r²SCAN prefactor, cm²/s": 0.004, "r²SCAN activation volume, in atoms' volumes": 1.02, "log10 of D, in cm²/s": {"100 °C": {"r²SCAN": -40.6, "PBEsol": -37.2, "RPBE": -34.5, "spread": 6.1}, "300 °C": {"r²SCAN": -27.2, "PBEsol": -25.1, "RPBE": -23.4, "spread": 3.8}, "400 °C": {"r²SCAN": -23.6, "PBEsol": -21.7, "RPBE": -20.3, "spread": 3.3}}}}}}, "for reference, copper, calculated alike": {"set mainly, in r²SCAN at 300 °C, by the": "Cu vacancy", "activation energy, eV": {"r²SCAN": 1.96, "PBEsol": 2.07, "RPBE": 1.68, "spread": "0.39 eV, or 20% of their mean size"}, "r²SCAN prefactor, cm²/s": 0.05, "r²SCAN activation volume, in atoms' volumes": 0.83, "log10 of D, in cm²/s": {"100 °C": {"r²SCAN": -27.8, "PBEsol": -29.3, "RPBE": -24.1, "spread": 5.2}, "300 °C": {"r²SCAN": -18.6, "PBEsol": -19.5, "RPBE": -16.1, "spread": 3.4}, "400 °C": {"r²SCAN": -16.0, "PBEsol": -16.8, "RPBE": -13.9, "spread": 2.9}}}, "doubts": ["Some of these results are doubtful; see the notes after them."], "notes_on_the_results": {"doubts": ["For the V vacancy: The search found other magnetic states, lower by up to 0.23 eV in r²SCAN and 0.09 eV in RPBE. Their energies are used, but their structures weren't relaxed again. r²SCAN tends to overstate metals' magnetism.", "For the Al antisite with a vacancy: The search found other magnetic states, lower by up to 0.39 eV in r²SCAN, 0.09 eV in PBEsol and 0.18 eV in RPBE. Their energies are used, but their structures weren't relaxed again. r²SCAN tends to overstate metals' magnetism.", "For the V antisite with a vacancy: The search found other magnetic states, lower by up to 0.34 eV in r²SCAN and 0.10 eV in RPBE. Their energies are used, but their structures weren't relaxed again. r²SCAN tends to overstate metals' magnetism.", "For the divacancy: The search found other magnetic states, lower by up to 0.46 eV in r²SCAN, 0.12 eV in PBEsol and 0.20 eV in RPBE. Their energies are used, but their structures weren't relaxed again. r²SCAN tends to overstate metals' magnetism.", "For the Al interstitial: The potential's search left paths untried or unsettled that might be lower. The search found other magnetic states, lower by up to 0.13 eV in r²SCAN. Their energies are used, but their structures weren't relaxed again. r²SCAN tends to overstate metals' magnetism.", "For the V interstitial: The potential's search left paths untried or unsettled that might be lower. The search found other magnetic states, lower by up to 0.13 eV in r²SCAN. Their energies are used, but their structures weren't relaxed again. r²SCAN tends to overstate metals' magnetism."]}}